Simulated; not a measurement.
{"material": "Fm-3m ScSb(100) on Pn-3m SiC₂N₄(100)", "family": "metals on semiconductors and insulators", "design": {"substrate": "SiC2N4", "film": "ScSb", "fit": 1}, "method": "One abrupt interface between two stoichiometric slabs in vacuum, at 0 K, with the film strained to the substrate. Indices are on the axes of each space group's standard setting. Each crystal was relaxed beforehand in r²SCAN+rVV10 in VASP. The learned potential PET-MAD ranked its faces and endings, and with D3 chose the arrangement, and but for magnetic metals and some other magnets set the film's thinning and inner displacements and each slab's far face, which DFT holds as they are. r²SCAN+rVV10 in our DFT code (PAW, 480 eV, dipole correction) relaxed up to 6 Å on each side of the interface, and the same atoms of each slab alone, for up to three pairs of endings. The values are those of the pair with the highest work of separation less the cost of its two cuts, which is the potential's less what the bare slabs gain in DFT. Band edges are those of the unstrained bulk crystals in HSE06, plus any spin–orbit shift from r²SCAN in VASP, lined up by the atoms' potentials in each slab's middle, and followed to the interface along any field there.", "check_against_measurements": {"summary": "The barriers were compared with published measurements on 249 pairs, whatever face was measured and with a pair's two barriers related by its measured gap, and were 0.45 eV off for electrons and 0.53 for holes (root mean square), with the largest misses on wide gaps. Their differences between two substrates under one metal beat predicting none, though for electrons only narrowly without the gaps of over 5 eV, but those between two metals on one substrate didn't: they were 0.44 eV off against 0.38, though 70% of those measured at 0.2 eV or more had the right sign. The works were compared with those of 62 pairs, mostly from liquid drops on ceramics or glass and then raised by 28% (the median by which the solid metals' calculated surface energies exceed their liquids' measured surface tensions), and were 0.76 J/m² too high on average, most of all on nitrides, SiC and diamond, and their differences were worse than predicting none (1.04 against 0.54 J/m²). The dipole is unchecked. Where two metals' barriers were calculated to differ by 0.65 eV or more, the measured difference was typically a third of that, so a ranking of metals is the calculation's, and may not hold in real contacts. The 25 electron barriers that were calculated at 0.6 eV or less, with 1.5 eV or more for holes, were 0.5 eV too low on average. About a fifth of the library was added after this comparison: most of its magnets, ordered alloys and semimetals, every crystal of over 24 atoms, and those with Pr, Nd or a noble gas. Eleven electron barriers with those metals, seven of them Cr's, were then 0.77 eV off, or 0.43 without Cr on BN, which was 2.2 eV too low. Three more were stopped unfinished.", "properties": {"electron barrier": {"bar": "missed, with an error in a change of substrate of 0.63 eV, against a bar of 0.40 and 1.31 for predicting no change", "least_change_taken_as_resolved": "0.65 eV"}, "hole barrier": {"bar": "missed, with an error in a change of substrate of 0.80 eV, against a bar of 0.40 and 1.71 for predicting no change", "least_change_taken_as_resolved": "0.8 eV"}}, "failed": {"a barrier's change between two metals on one substrate": "an error of 0.44 eV, against a bar of 0.40 and 0.38 for predicting no change", "work of separation": "an error in a change of 1.04 J/m², against a bar of 0.45 and 0.54 for predicting no change"}}, "known_limit": "Against measurements of liquid metals on crystals with a gap, this method's works of separation did worse than predicting no change. They are those of ideal, clean faces, and can be many times the measured ones, above all on diamond, SiC and nitrides.", "warnings": ["Nothing tests how far the two crystals would react in time, or whether this interface could be grown. Other faces, endings or oxygen contents can give very different values."], "caution": "Some of these results are doubtful; see the notes after them.", "substrate": {"formula": "SiC2N4", "space_group": "Pn-3m", "lattice_lengths_A": [6.639, 6.639, 6.639], "face": "(100)", "cells_in_the_ending": 1, "outer_planes_before_relaxing": "N, C at 0.7 Å, N at 1.4 Å, Si at 2.4 Å (the cut goes through a plane of N₂, and leaves it partly filled, with N)", "on_the_relaxed_bare_face": "each element's outermost atom lies at a depth of 0.0 Å for N, 0.0 Å for C and 0.8 Å for Si", "hse06_gap_eV": 5.56, "r2scan_rvv10_gap_without_spin_orbit_coupling_eV": 4.79, "spin_orbit_coupling_included": false, "bare_ionisation_energy_eV": 7.43, "bare_electron_affinity_eV": 1.87}, "film": {"formula": "ScSb", "space_group": "Fm-3m", "lattice_lengths_A": [5.872, 5.872, 5.872], "face": "(100)", "cells_in_the_ending": 1, "outer_planes_before_relaxing": "ScSb, ScSb at 2.9 Å", "on_the_relaxed_bare_face": "each element's outermost atom lies at a depth of 0.0 Å for Sb and 0.3 Å for Sc", "note": "The lattice lengths are the unstrained crystal's, and the bare levels the strained film's.", "bare_work_function_eV": 4.29}, "fit": "5 cells of ScSb(100) on 2 of SiC₂N₄(100), with [031] along [011], in 88.2 Å² and 124 atoms; the film is strained by +1.1% and +1.1% in the plane and −0.2% along its normal", "values": {"electron_barrier_eV": 3.7, "hole_barrier_eV": 1.87, "work_of_separation_J_per_m2": 0.14, "shortest_distance_across_A": 2.0, "interface_dipole_eV": -1.28}, "standard_errors": {"electron_barrier_eV": 0.06, "hole_barrier_eV": 0.06, "interface_dipole_eV": 0.06}, "definitions": {"electron_barrier_eV": "The substrate's conduction edge less the Fermi level.", "hole_barrier_eV": "The Fermi level less the substrate's valence edge.", "work_of_separation_J_per_m2": "The energy to part the interface into two relaxed slabs, with the film still strained.", "shortest_distance_across_A": "The shortest distance between an atom of the substrate and one of the film.", "interface_dipole_eV": "How far joining raises the film's levels against the substrate's, from where a common vacuum level puts them.", "standard_errors": "Rough allowances for tied endings, a field in a slab, charge in r²SCAN's bands or a semimetal's gap on the k-mesh. They aren't statistical, and leave out the method's own error."}, "search": ["the learned potential PET-MAD, with D3's dispersion, relaxed 32 placings, and has a work of separation of 0.58 J/m² for this one", "SiC₂N₄ ends, before relaxing and in one cell of its face, in N, C at 0.7 Å, N at 1.4 Å, Si at 2.4 Å (the cut goes through a plane of N₂, and leaves it partly filled, with N)", "ScSb ends, before relaxing and in one cell of its face, in ScSb, ScSb at 2.9 Å"], "other_endings": [], "bonding": "shortest distance across 2.00 Å (Sc–N, the film's atom first); contacts within 1.17 times their covalent radii and 0.7 Å of both atoms' shortest: Sc–N 2.3 per nm² at 2.00–2.02 Å, Sb–Si 1.1 per nm² at 2.65 Å, Sc–Si 1.1 per nm² at 2.99 Å", "structure": {"cell_A": [[6.639, 6.639, 0.0], [-6.639, 6.639, 0.0], [0.0, 0.0, 43.2]], "symbols": "N C N Si N N C C N N Si N N C C N N Si N N C C N N Si N N C C N N Si N N C C N N Si N C N N C N Si N N C C N N Si N N C C N N Si N N C C N N Si N N C C N N Si N N C C N N Si N C N Sc Sb Sc Sb Sc Sb Sc Sb Sc Sb Sc Sb Sc Sb Sc Sb Sc Sb Sc Sb Sc Sb Sc Sb Sc Sb Sc Sb Sc Sb Sc Sb Sc Sb Sc Sb Sc Sb Sc Sb", "substrate_atoms": 84, "positions_from_the_learned_potential_A": [[-0.39, 7.0, 6.88], [-0.69, 7.78, 7.7], [-0.93, 8.72, 8.58], [-2.16, 9.01, 9.55], [-3.49, 8.05, 9.79], [-2.26, 10.44, 10.42], [-4.54, 7.9, 10.38], [-1.52, 11.4, 10.56], [1.05, 1.08, 10.93], [5.75, 5.76, 10.74], [-6.59, 6.68, 11.81], [-0.97, 7.61, 12.74], [0.97, 5.67, 12.74], [-1.66, 8.3, 13.44], [1.66, 4.98, 13.44], [-2.35, 8.99, 14.13], [2.35, 4.29, 14.13], [3.32, 3.32, 15.1], [2.35, 2.35, 16.06], [4.29, 4.29, 16.06], [1.66, 1.66, 16.76], [4.98, 4.98, 16.76], [0.97, 0.97, 17.45], [5.67, 5.67, 17.45], [0.0, 0.0, 18.42], [-0.97, 7.61, 19.38], [0.97, 5.67, 19.38], [-1.66, 8.3, 20.08], [1.66, 4.98, 20.08], [-2.35, 8.99, 20.77], [2.35, 4.29, 20.77], [3.13, 3.14, 21.64], [1.95, 2.05, 22.23], [-2.69, 10.46, 23.01], [1.06, 1.31, 22.44], [-1.69, 10.94, 23.42], [0.1, 0.54, 22.67], [-0.65, 11.35, 23.96], [0.48, 12.48, 23.58], [1.23, 4.88, 23.96], [1.21, 3.83, 24.61], [1.22, 2.81, 25.23], [6.24, 7.0, 6.88], [-0.69, 1.15, 7.7], [-0.93, 2.08, 8.58], [-2.16, 2.37, 9.55], [3.15, 8.05, 9.79], [-2.26, 3.8, 10.42], [2.1, 7.9, 10.38], [-1.52, 4.76, 10.56], [1.05, 7.72, 10.93], [-0.89, 5.76, 10.74], [0.05, 6.68, 11.81], [5.67, 7.61, 12.74], [-5.67, 5.67, 12.74], [-1.66, 1.66, 13.44], [-4.98, 4.98, 13.44], [-2.35, 2.35, 14.13], [-4.29, 4.29, 14.13], [-3.32, 3.32, 15.1], [2.35, 8.99, 16.06], [-2.35, 4.29, 16.06], [1.66, 8.3, 16.76], [-1.66, 4.98, 16.76], [0.97, 7.61, 17.45], [-0.97, 5.67, 17.45], [0.0, 6.64, 18.42], [5.67, 7.61, 19.38], [-5.67, 5.67, 19.38], [-1.66, 1.66, 20.08], [-4.98, 4.98, 20.08], [-2.35, 2.35, 20.77], [-4.29, 4.29, 20.77], [-3.2, 3.42, 21.71], [2.58, 9.2, 22.9], [-2.11, 4.53, 22.4], [1.97, 8.39, 23.55], [-1.57, 5.44, 22.95], [1.39, 7.62, 24.3], [-1.02, 6.4, 23.5], [0.38, 6.25, 24.49], [-4.61, 5.7, 24.03], [-3.85, 4.98, 24.71], [-3.05, 4.37, 25.32], [-1.53, 1.69, 36.04], [-2.86, 4.34, 36.32], [-2.85, 4.34, 33.3], [-1.53, 1.68, 33.22], [-1.52, 1.7, 30.23], [-2.82, 4.36, 30.35], [-2.87, 4.22, 27.38], [-1.53, 1.57, 27.25], [-4.19, 7.0, 36.04], [1.13, 3.01, 36.32], [1.13, 3.01, 33.3], [-4.19, 6.99, 33.22], [-4.19, 7.01, 30.31], [1.09, 3.05, 30.33], [1.15, 2.87, 27.27], [-4.18, 6.93, 27.44], [3.78, 4.34, 36.04], [2.46, 7.0, 36.32], [2.46, 6.99, 33.3], [3.78, 4.34, 33.22], [3.75, 4.34, 30.26], [2.44, 7.0, 30.39], [2.5, 7.06, 27.53], [3.77, 4.38, 27.31], [1.12, 9.66, 36.04], [-0.2, 12.31, 36.32], [-0.2, 12.31, 33.3], [1.13, 9.65, 33.22], [1.15, 9.67, 30.27], [-0.22, 12.31, 30.46], [-0.22, 12.27, 27.66], [1.04, 9.64, 27.36], [-0.2, 5.67, 36.04], [-1.53, 8.33, 36.32], [-1.53, 8.32, 33.3], [-0.2, 5.67, 33.22], [-0.19, 5.67, 30.24], [-1.52, 8.32, 30.42], [-1.61, 8.41, 27.6], [-0.19, 5.8, 27.03]], "relaxed_positions_A": [[-0.39, 7.0, 6.88], [-0.69, 7.78, 7.7], [-0.93, 8.72, 8.58], [-2.16, 9.01, 9.55], [-3.49, 8.05, 9.79], [-2.26, 10.44, 10.42], [-4.54, 7.9, 10.38], [-1.52, 11.4, 10.56], [1.05, 1.08, 10.93], [5.75, 5.76, 10.74], [-6.59, 6.68, 11.81], [-0.97, 7.61, 12.74], [0.97, 5.67, 12.74], [-1.66, 8.3, 13.44], [1.66, 4.98, 13.44], [-2.35, 8.99, 14.13], [2.35, 4.29, 14.13], [3.32, 3.32, 15.1], [2.35, 2.35, 16.06], [4.29, 4.29, 16.06], [1.66, 1.66, 16.76], [4.98, 4.98, 16.76], [0.97, 0.97, 17.45], [5.67, 5.67, 17.45], [0.0, 0.0, 18.42], [-0.97, 7.61, 19.38], [0.97, 5.67, 19.38], [-1.66, 8.3, 20.08], [1.66, 4.98, 20.08], [-2.35, 8.99, 20.77], [2.35, 4.29, 20.77], [3.08, 3.07, 21.69], [1.89, 1.95, 22.1], [-2.81, 10.31, 23.08], [1.06, 1.39, 22.77], [-1.89, 11.03, 23.42], [0.17, 0.82, 23.37], [-0.99, 11.72, 23.8], [0.26, 12.71, 24.37], [1.26, 4.98, 23.87], [1.28, 3.95, 24.55], [1.31, 2.95, 25.21], [6.24, 7.0, 6.88], [-0.69, 1.15, 7.7], [-0.93, 2.08, 8.58], [-2.16, 2.37, 9.55], [3.15, 8.05, 9.79], [-2.26, 3.8, 10.42], [2.1, 7.9, 10.38], [-1.52, 4.76, 10.56], [1.05, 7.72, 10.93], [-0.89, 5.76, 10.74], [0.05, 6.68, 11.81], [5.67, 7.61, 12.74], [-5.67, 5.67, 12.74], [-1.66, 1.66, 13.44], [-4.98, 4.98, 13.44], [-2.35, 2.35, 14.13], [-4.29, 4.29, 14.13], [-3.32, 3.32, 15.1], [2.35, 8.99, 16.06], [-2.35, 4.29, 16.06], [1.66, 8.3, 16.76], [-1.66, 4.98, 16.76], [0.97, 7.61, 17.45], [-0.97, 5.67, 17.45], [0.0, 6.64, 18.42], [5.67, 7.61, 19.38], [-5.67, 5.67, 19.38], [-1.66, 1.66, 20.08], [-4.98, 4.98, 20.08], [-2.35, 2.35, 20.77], [-4.29, 4.29, 20.77], [-3.18, 3.46, 21.71], [2.65, 9.18, 22.9], [-2.1, 4.6, 22.33], [2.02, 8.43, 23.58], [-1.57, 5.51, 22.9], [1.4, 7.71, 24.35], [-1.02, 6.46, 23.44], [0.39, 6.33, 24.41], [-4.9, 5.29, 23.97], [-3.95, 4.9, 24.62], [-2.98, 4.49, 25.21], [-1.52, 1.79, 35.88], [-2.85, 4.44, 36.16], [-2.85, 4.44, 33.15], [-1.52, 1.78, 33.06], [-1.51, 1.8, 30.12], [-2.82, 4.45, 30.21], [-2.82, 4.38, 27.2], [-1.49, 1.73, 27.17], [-4.18, 7.1, 35.88], [1.14, 3.11, 36.16], [1.14, 3.11, 33.15], [-4.18, 7.09, 33.06], [-4.18, 7.1, 30.17], [1.12, 3.13, 30.22], [1.19, 3.03, 27.22], [-4.15, 7.06, 27.27], [3.79, 4.44, 35.88], [2.46, 7.1, 36.16], [2.47, 7.09, 33.15], [3.79, 4.44, 33.06], [3.77, 4.46, 30.13], [2.46, 7.11, 30.2], [2.5, 7.19, 27.3], [3.79, 4.53, 27.21], [1.13, 9.76, 35.88], [-0.19, 12.41, 36.16], [-0.19, 12.41, 33.15], [1.13, 9.75, 33.06], [1.15, 9.77, 30.15], [-0.19, 12.42, 30.22], [-0.18, 12.43, 27.32], [1.08, 9.78, 27.26], [-0.19, 5.77, 35.88], [-1.52, 8.42, 36.16], [-1.52, 8.42, 33.15], [-0.19, 5.77, 33.06], [-0.18, 5.77, 30.11], [-1.52, 8.42, 30.24], [-1.57, 8.56, 27.4], [-0.18, 5.91, 26.97]], "largest_force_eV_per_A": 0.061}, "notes_on_the_results": {"warnings": ["The slab of SiC₂N₄ carries a field, by which its levels are put 0.41 eV higher at the interface than in its middle. The values are less sure for that.", "SiC₂N₄'s bare levels, and so the dipole, are those of its partly filled plane, and may be far from a real surface's. So may the line-up, where the crystals hardly bond.", "The joined cell has rearranged, moving an atom of N in SiC₂N₄ by 2.8 Å, and another search could end elsewhere.", "Alone, the slab of SiC₂N₄ has rearranged, moving an atom of N by 3.5 Å. Its bare levels are that slab's, and the work is measured against it."]}, "run_times": ["structure search with the learned potential PET-MAD and D3 (124 atoms): 399 s on 16 vCPUs (Intel Xeon).", "r²SCAN+rVV10 potentials and edges of a bulk crystal in our DFT code (14 atoms): 5 s on 16 vCPUs (AMD EPYC).", "HSE06 band edges of a bulk crystal in our DFT code (14 atoms): 7 s on 16 vCPUs (AMD EPYC).", "r²SCAN+rVV10 relaxation of a slab in our DFT code, 3 runs (40 to 124 atoms): 56 to 624 s each on 16 vCPUs (Intel Xeon).", "r²SCAN+rVV10 single point of a slab in our DFT code, 3 runs (40 to 124 atoms): 33 to 302 s each on 16 vCPUs (AMD EPYC, Intel Xeon)."]}